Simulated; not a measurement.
{"material": "Fm-3m Al(111) on P-3m1 Bi₄GeTe₇(0001)", "family": "metals on semiconductors and insulators", "design": {"substrate": "Bi4GeTe7", "film": "Al", "fit": 1}, "method": "Our DFT code. r²SCAN+rVV10 with PAW at 480 eV and a dipole correction, on two stoichiometric slabs that meet at one interface, in vacuum. A metal's slab is about 12 Å thick, and another's about 18 to 22 Å, or less in the densest crystals. The learned potential PET-MAD, with D3, thins the strained film, relaxes each slab's far face, and searches the placings of a few stored endings. It moves a magnetic metal, and some other magnets, only as a whole, and those thin as a usual metal does. For up to three pairs of endings, DFT then relaxes up to 6 Å on each side of the interface, with the rest of the film rigid, and the same atoms of each slab alone. The values are those of the pair with the highest work of separation less the cost of its two cuts, which is the potential's less what the bare slabs gain in DFT. Band edges are the unstrained bulk crystals' in HSE06, plus spin–orbit shifts from r²SCAN in VASP where an element is as heavy as Cu (in a magnet, only with Se, Br, Te or I). They are lined up by the atoms' potentials in each slab's middle, and followed to the interface along any field there. Where a metal's carriers enter r²SCAN's own bands, they are read just behind the relaxed atoms. The crystals were relaxed once beforehand in VASP's r²SCAN+rVV10, and PET-MAD ranked their faces.", "check_against_measurements": {"summary": "The barriers were compared with published measurements on 249 pairs, whatever face was measured and with a pair's two barriers related by its measured gap, and were 0.45 eV off for electrons and 0.53 for holes (root mean square), with the largest misses on wide gaps. Their differences between two substrates under one metal beat predicting none, though for electrons only narrowly without the gaps of over 5 eV, but those between two metals on one substrate didn't: they were 0.44 eV off against 0.38, though 70% of those measured at 0.2 eV or more had the right sign. The works were compared with those of 62 pairs, mostly from liquid drops on ceramics or glass and then raised by 28% (the median by which the solid metals' calculated surface energies exceed their liquids' measured surface tensions), and were 0.76 J/m² too high on average, most of all on nitrides, SiC and diamond, and their differences were worse than predicting none (1.04 against 0.54 J/m²). The dipole is unchecked. Where two metals' barriers were calculated to differ by 0.65 eV or more, the measured difference was typically a third of that, so a ranking of metals is the calculation's, and may not hold in real contacts. The 25 electron barriers that were calculated at 0.6 eV or less, with 1.5 eV or more for holes, were 0.5 eV too low on average. About a fifth of the library was added after this comparison: most of its magnets, ordered alloys and semimetals, every crystal of over 24 atoms, and those with Pr, Nd or a noble gas. Eleven electron barriers with those metals, seven of them Cr's, were then 0.77 eV off, or 0.43 without Cr on BN, which was 2.2 eV too low. Three more were stopped unfinished.", "properties": {"electron barrier": {"bar": "missed, with an error in a change of substrate of 0.63 eV, against a bar of 0.40 and 1.31 for predicting no change", "least_change_taken_as_resolved": "0.65 eV"}, "hole barrier": {"bar": "missed, with an error in a change of substrate of 0.80 eV, against a bar of 0.40 and 1.71 for predicting no change", "least_change_taken_as_resolved": "0.8 eV"}}, "failed": {"a barrier's change between two metals on one substrate": "an error of 0.44 eV, against a bar of 0.40 and 0.38 for predicting no change", "work of separation": "an error in a change of 1.04 J/m², against a bar of 0.45 and 0.54 for predicting no change"}}, "known_limit": "Against measurements of liquid metals on crystals with a gap, this method's works of separation did worse than predicting no change. They are those of ideal, clean faces, and can be many times the measured ones, above all on diamond, SiC and nitrides.", "no_result": "The band edges of bulk Bi₄GeTe₇ couldn't be calculated, so no DFT was run on the interface. The electrons did not reach self-consistency.", "run_times": ["structure search with the learned potential PET-MAD and D3 (78 atoms): 109 s on 16 vCPUs (AMD EPYC).", "r²SCAN+rVV10 potentials and edges of a bulk crystal in our DFT code (12 atoms): 7 s on 16 vCPUs (AMD EPYC).", "HSE06 band edges of a bulk crystal in our DFT code (12 atoms): 29 s on 16 vCPUs (AMD EPYC).", "a step, with no result: 416 s on 16 vCPUs (AMD EPYC)."]}